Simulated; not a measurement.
{"material": "amorphous Sb₁₉Ge₁₈Se₅₃.₅Te₉.₄", "family": "chalcogenide glasses", "design": {"Ge": 18, "As": 0, "Sb": 19, "Si": 0, "Ga": 0, "chalcogens": {"Se": 85, "Te": 15}}, "nominal_atomic_percent": {"Sb": 19, "Ge": 18, "Se": 53.55, "Te": 9.45}, "method": "One small cell of this glass, which a learned potential quenched from the melt. r²SCAN-D3 in the DFT code relaxed the atoms without spin, in a cell whose volume the potential had set, and HSE06 was run on the result. A gap lies between a cell's highest filled and lowest empty levels at Γ. The gap without tail states leaves about four orbitals per hundred atoms out of each band. The formation energy is from the elements' crystals, with no correction. The quench is many orders of magnitude faster than any real melt's, and the glass has no hydrogen or pores, so a deposited film may be denser or lighter. This composition may crystallise or unmix when it is really melted. In tests r²SCAN-D3 lowered the potential's resting cells by 20 to 75 meV/atom, so the potential's structures are approximate.", "check_against_measurements": "None of these values has been checked against measurements.", "atoms_in_the_cell": {"Ge": 15, "Sb": 16, "Se": 45, "Te": 8}, "shows_crystalline_order": false, "formation_energy_ev_per_atom": -0.168, "r2scan_gap_ev": 1.371, "r2scan_gap_without_tail_states_ev": 1.678, "hse06_gap_ev": 1.766, "hse06_gap_without_tail_states_ev": 2.129, "relaxation": {"converged": true, "steps": 24, "energy_change_ev": -2.705, "largest_force_left_ev_per_angstrom": 0.046}, "structure_from_the_learned_potential": {"cubic_cell_side_angstrom": 13.908, "positions_angstrom": {"Ge": [[8.184, 11.583, 10.898], [7.288, 6.877, 7.817], [1.505, 1.27, 0.36], [2.788, 10.039, 3.03], [6.467, 3.103, 7.554], [13.228, 6.606, 9.132], [11.867, 4.531, 10.987], [9.891, 6.689, 1.359], [1.73, 4.909, 2.88], [0.899, 9.53, 0.509], [11.648, 9.14, 1.857], [7.812, 4.645, 0.671], [6.462, 12.458, 3.032], [5.344, 7.151, 10.221], [0.859, 0.668, 8.759]], "Sb": [[10.863, 11.37, 5.092], [0.311, 4.216, 6.169], [4.463, 5.072, 5.357], [8.926, 1.793, 4.808], [12.784, 13.404, 2.288], [6.705, 13.102, 8.008], [3.326, 11.162, 7.258], [3.87, 13.874, 10.899], [4.874, 3.065, 13.867], [11.405, 1.534, 13.204], [11.469, 2.489, 7.927], [5.583, 2.234, 2.697], [0.14, 8.65, 6.548], [10.358, 9.466, 8.792], [3.597, 7.039, 13.078], [8.813, 11.722, 0.259]], "Se": [[4.526, 13.818, 3.02], [11.585, 6.907, 10.824], [8.12, 13.474, 12.331], [13.516, 4.007, 3.709], [13.718, 0.286, 12.914], [12.229, 6.905, 1.294], [12.613, 9.867, 3.876], [6.107, 10.97, 4.9], [12.621, 10.516, 0.176], [9.742, 0.744, 7.033], [1.299, 8.226, 2.494], [4.956, 8.866, 11.797], [6.448, 1.614, 5.614], [7.574, 2.526, 13.627], [12.149, 4.023, 13.269], [4.994, 7.633, 7.91], [8.829, 6.261, 13.186], [2.247, 1.893, 10.251], [1.216, 0.614, 2.605], [6.102, 11.24, 9.81], [5.613, 5.352, 1.236], [1.067, 8.171, 8.976], [9.312, 8.852, 2.199], [12.282, 6.716, 6.926], [12.332, 13.498, 4.845], [7.993, 4.807, 6.786], [3.402, 3.1, 3.912], [3.692, 0.355, 13.522], [0.048, 4.412, 9.779], [9.737, 11.984, 9.164], [6.38, 11.24, 0.987], [9.18, 4.805, 2.603], [11.41, 1.643, 1.875], [12.245, 10.608, 7.304], [10.079, 3.344, 9.99], [4.198, 13.581, 7.373], [2.66, 11.092, 0.839], [2.09, 6.153, 5.522], [3.914, 5.446, 11.037], [8.852, 9.844, 12.333], [7.665, 6.649, 10.151], [12.511, 0.633, 9.419], [1.222, 12.067, 8.819], [4.255, 3.91, 7.668], [8.603, 13.508, 3.24]], "Te": [[1.845, 11.608, 4.917], [1.304, 1.474, 6.351], [6.834, 1.545, 9.638], [5.073, 8.962, 3.725], [1.824, 3.865, 0.145], [1.074, 8.001, 12.335], [8.632, 8.815, 6.686], [2.057, 11.711, 11.228]]}}, "structure_relaxed_by_dft": {"cubic_cell_side_angstrom": 13.908, "positions_angstrom": {"Ge": [[8.54, 11.659, 11.184], [7.152, 7.468, 7.359], [1.616, 0.759, 0.158], [2.342, 9.843, 3.168], [6.789, 2.907, 7.478], [12.963, 6.918, 8.966], [11.94, 4.685, 10.899], [9.511, 6.592, 1.822], [2.05, 4.663, 2.478], [0.549, 8.951, 0.648], [11.369, 8.932, 2.219], [7.537, 4.542, 0.752], [6.413, 12.21, 3.041], [5.398, 7.844, 10.068], [1.104, 0.928, 8.697]], "Sb": [[10.612, 11.955, 5.086], [0.33, 4.108, 5.863], [4.541, 5.002, 5.302], [9.018, 2.056, 5.073], [12.69, 13.285, 2.012], [7.184, 13.072, 8.055], [3.237, 11.172, 7.618], [4.233, 13.721, 10.774], [4.797, 2.609, 13.666], [11.636, 1.469, 12.815], [11.469, 2.723, 7.908], [5.613, 2.087, 2.455], [13.61, 8.949, 6.27], [10.388, 9.745, 8.578], [3.841, 7.5, 13.203], [8.879, 11.455, 0.553]], "Se": [[4.581, 13.68, 3.172], [11.535, 7.034, 10.869], [8.598, 13.432, 12.712], [13.86, 3.751, 3.369], [13.788, 13.766, 12.737], [11.794, 6.614, 2.465], [12.35, 10.369, 3.781], [5.744, 10.629, 4.804], [12.223, 9.64, 0.116], [10.0, 0.701, 7.09], [0.865, 7.965, 2.83], [4.798, 9.556, 11.768], [6.587, 1.375, 5.663], [7.765, 2.393, 13.894], [12.376, 3.951, 13.075], [4.782, 8.263, 7.846], [8.871, 6.148, 13.507], [2.47, 1.714, 10.452], [1.199, 0.243, 2.415], [6.505, 11.48, 10.001], [5.233, 5.06, 0.92], [0.704, 8.578, 8.75], [9.016, 8.888, 2.383], [11.725, 7.109, 6.956], [12.229, 13.898, 4.509], [8.598, 4.208, 6.634], [3.505, 2.997, 3.872], [3.753, 13.698, 13.497], [13.838, 4.736, 9.4], [10.17, 12.197, 9.587], [6.347, 11.118, 0.956], [8.281, 4.991, 2.998], [11.352, 1.529, 1.456], [12.242, 11.033, 7.209], [10.118, 3.447, 10.012], [4.521, 13.444, 7.7], [2.126, 10.714, 0.918], [2.207, 5.957, 5.85], [4.328, 6.005, 11.135], [8.832, 9.726, 12.457], [7.685, 7.431, 9.82], [12.793, 1.159, 9.51], [1.083, 12.386, 8.74], [4.737, 4.037, 7.696], [8.525, 13.227, 3.282]], "Te": [[1.644, 11.476, 5.052], [1.718, 1.644, 6.309], [7.068, 1.567, 9.694], [4.673, 8.736, 3.545], [1.934, 3.368, 0.013], [1.113, 7.433, 12.569], [8.379, 9.894, 6.676], [2.728, 11.137, 10.644]]}}, "run_times": ["a learned potential's quench at 0.5 K/ps in LAMMPS, 4 melts to a run, 4 runs (400 to 401 atoms): 5,885 to 7,632 s each on 4 vCPUs (AMD EPYC).", "a learned potential's quench of 6 small cells in LAMMPS (83 atoms): 365 s on 4 vCPUs (AMD EPYC).", "r²SCAN-D3 relaxation, 6 runs (78 to 84 atoms): 255 to 559 s each on 16 vCPUs (Intel Xeon).", "r²SCAN-D3 single point, 6 runs (78 to 84 atoms): 10 to 25 s each on 16 vCPUs (AMD EPYC, Intel Xeon).", "HSE06 single point, 6 runs (78 to 84 atoms): 30 to 80 s each on 16 vCPUs (AMD EPYC, Intel Xeon)."]}